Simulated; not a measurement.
{"title": "Ordered monolayers of R–SH (R = 1H,1H,2H,2H-perfluorohexyl) on bare α-Al₂O₃(0001)", "method": "Plane-wave PAW DFT in VASP 6.6.1, at 0 K with no vibrations. rev-vdW-DF2 relaxed the structures, and r²SCAN+rVV10, optB88-vdW and BEEF-vdW are single points on those. The three vdW-DFs use VASP's recommended PAW datasets at 500 eV, and r²SCAN+rVV10 harder ones at 600 eV. The single points have real-space projectors, a dipole correction and on a metal a finer mesh of k-points than the relaxations. Smearing is Gaussian, of 0.15 eV on a metal and otherwise 0.03, and energies are extrapolated to none. At each density, rigid molecules with extended chains were packed from random starts, the learned potential PET-MAD-S with D3 relaxed and varied the best of those, and DFT relaxed the lowest few. The free molecule is the lowest of up to four conformers, with its chain extended. A second search on the potential began from the lowest arrangements of the heads and their protons that it had found with ethyl tails.", "known_errors": "This kind of calculation missed our marks against measured monolayers, each of which was compared at its measured density, or else at the one with the lowest energy per molecule. For 33 layers the change of work function was off by 0.5 to 0.6 eV (69 to 87%, by the functional), mostly too negative, which is about as poor as guessing one value. Only 8 of those were measured from a clean face, and there rev-vdW-DF2 was off by 0.4 eV (56%). The tilts of 22 were off by 23° (109%), mostly too large. The thicknesses of 13 were off by 18%, and the densities of 18 by 19%, both mostly too small. The energies are unchecked. A second, harder search of 55 random layers found a packing over 0.1 eV lower for 3 of them, by up to 0.3 eV (16%). It moved their changes of work function, which depend strongly on the packing, by about 0.14 eV (12%) on average, and by up to 1.6 eV. Finer k-points moved 16 layers' energies by at most 0.02 eV (0.3% on average). The layer is a perfect crystal with at most three molecules in its cell, on a flat face. So small a cell can space the heads unevenly, which overstates a layer's crowding. A real layer has disordered chains, domains and pinholes, and may rebuild the face, as thiolates do on Cu, Ag and Au by binding adatoms. The search started from the stated form of the head, with acidic protons free to move, so another form may be lower. No barrier to forming the layer, or to its falling apart, was calculated. The energies leave out the entropy that a gas loses on binding, and any solvent, so they don't by themselves say which density forms. ", "face": {"name": "bare α-Al₂O₃(0001)", "made": "The slab was cut from the bulk crystal, with 4 Al–O₃–Al layers, of which the lowest is held. Its back is bare and relaxed. It keeps the lattice constants of r²SCAN+rVV10, and was relaxed again in each layer's own cell."}, "molecule": {"formula": "C₆H₅F₉S", "smiles": "SCCC(F)(F)C(F)(F)C(F)(F)C(F)(F)F", "R": "1H,1H,2H,2H-perfluorohexyl"}, "equation": "R–SH → RS* + H*", "notation": "* marks what is on the face, and a negative energy is downhill from the clean face and the gas. The H* is on one of the face's anions. A tilt is from the face's normal, and the thickness runs from the clean face's highest atom to each molecule's highest, both other than H, and is averaged over the cell's molecules. The change of work function is that of the vacuum level over the face, against that under the slab. It leaves out band bending.", "layers": [{"molecules_per_nm²": 3.41, "area_per_molecule_Å²": 29.3, "molecules_in_the_cell": 2, "k_points": "2×4", "energy_of_the_equation_per_molecule_eV": {"rev-vdW-DF2": -1.95, "r²SCAN+rVV10": -2.21, "optB88-vdW": -2.34, "BEEF-vdW": -1.69}, "energy_per_area_in_rev-vdW-DF2_eV_per_nm²": -6.6, "change_of_work_function_eV": {"rev-vdW-DF2": 1.13, "r²SCAN+rVV10": 1.22, "optB88-vdW": 1.14, "BEEF-vdW": 1.22}, "tilt_of_each_tail_degrees": [55, 40], "thickness_Å": 8.4, "gauche_bonds_within_the_cell's_tails": 1, "each_molecule's_bonds_to_the_face_Å": ["F–Al 2.00, S–Al 2.22", "S–Al 2.21"], "packings_relaxed_with_the_potential": 462, "DFT's_other_packings_above_it_eV_per_molecule": [0.03, 0.22]}, {"molecules_per_nm²": 2.56, "area_per_molecule_Å²": 39.1, "molecules_in_the_cell": 1, "k_points": "2×4", "energy_of_the_equation_per_molecule_eV": {"rev-vdW-DF2": -2.21, "r²SCAN+rVV10": -2.5, "optB88-vdW": -2.61, "BEEF-vdW": -1.89}, "energy_per_area_in_rev-vdW-DF2_eV_per_nm²": -5.6, "change_of_work_function_eV": {"rev-vdW-DF2": 0.16, "r²SCAN+rVV10": 0.22, "optB88-vdW": 0.16, "BEEF-vdW": 0.21}, "tilt_of_each_tail_degrees": [58], "thickness_Å": 7.2, "gauche_bonds_within_the_cell's_tails": 1, "each_molecule's_bonds_to_the_face_Å": ["F–Al 2.04, S–Al 2.23"], "packings_relaxed_with_the_potential": 197, "DFT's_other_packings_above_it_eV_per_molecule": [0.09, 0.12]}, {"molecules_per_nm²": 2.04, "area_per_molecule_Å²": 48.9, "molecules_in_the_cell": 2, "k_points": "2×2", "energy_of_the_equation_per_molecule_eV": {"rev-vdW-DF2": -2.31, "r²SCAN+rVV10": -2.54, "optB88-vdW": -2.64, "BEEF-vdW": -2.07}, "energy_per_area_in_rev-vdW-DF2_eV_per_nm²": -4.7, "change_of_work_function_eV": {"rev-vdW-DF2": 0.18, "r²SCAN+rVV10": 0.24, "optB88-vdW": 0.18, "BEEF-vdW": 0.23}, "tilt_of_each_tail_degrees": [54, 60], "thickness_Å": 7.2, "gauche_bonds_within_the_cell's_tails": 2, "each_molecule's_bonds_to_the_face_Å": ["F–Al 1.99, S–Al 2.22", "F–Al 1.97, S–Al 2.25"], "packings_relaxed_with_the_potential": 389, "DFT's_other_packings_above_it_eV_per_molecule": [0.04, 0.05, 0.22]}], "between_the_densities": {"molecules_per_nm²_with_the_lowest_energy_per_molecule": {"rev-vdW-DF2": 2.04, "r²SCAN+rVV10": 2.04, "optB88-vdW": 2.04, "BEEF-vdW": 2.04}, "one_density_is_within_0.05_eV_of_the_lowest_in_every_method": true, "energy_of_each_added_molecule_eV": {"from 2.04 to 2.56 per nm²": {"rev-vdW-DF2": -1.8, "r²SCAN+rVV10": -2.4, "optB88-vdW": -2.5, "BEEF-vdW": -1.2}, "from 2.56 to 3.41 per nm²": {"rev-vdW-DF2": -1.2, "r²SCAN+rVV10": -1.3, "optB88-vdW": -1.5, "BEEF-vdW": -1.1}}, "note": "An added molecule's energy is a small difference between two layers, which magnifies their errors several times."}, "structure_of_one_layer": {"molecules_per_nm²": 3.41, "cell_Å": [[1.797, 12.447, 0.0], [-4.491, 1.556, 0.0], [0.0, 0.0, 36.0]], "atoms_Å": ["Al -4.49 1.56 1.00 held", "O 1.12 8.37 1.14 held", "O -0.62 3.01 1.14 held", "O -3.19 2.62 1.14 held", "Al -3.59 4.15 2.00 held", "Al -1.80 2.07 2.30", "O -3.87 5.60 3.32", "O -0.21 1.63 3.31", "O -2.20 3.68 3.30", "Al -4.49 1.54 4.19", "Al -3.60 4.15 4.65", "O -0.66 3.23 5.51", "O -3.36 2.54 5.52", "O -3.16 9.83 5.49", "Al -1.80 1.99 6.39", "Al 0.01 0.02 6.82", "O -2.04 3.68 7.91", "O -0.24 8.89 7.63", "O -2.16 10.87 7.70", "Al -3.74 4.19 8.37", "Al -0.90 4.67 1.00 held", "O -1.57 0.59 1.14 held", "O -1.52 7.68 1.14 held", "O 0.40 5.74 1.14 held", "Al 0.00 7.26 2.00 held", "Al -2.69 6.75 2.30", "O -0.28 8.71 3.29", "O -1.12 6.29 3.30", "O -3.10 8.33 3.30", "Al -0.91 4.68 4.17", "Al 0.01 7.29 4.63", "O -1.52 7.87 5.48", "O 0.19 5.64 5.51", "O 0.42 12.91 5.47", "Al -2.73 6.79 6.44", "Al -0.85 4.66 6.76", "O -2.90 8.21 7.63", "O -2.94 1.18 7.67", "O -0.42 1.61 7.59", "Al 0.18 7.37 8.32", "Al -1.80 9.34 1.00 held", "O -2.47 5.26 1.14 held", "O -2.42 12.34 1.14 held", "O -0.50 10.40 1.14 held", "Al -0.90 11.93 2.00 held", "Al 0.90 9.85 2.30", "O -1.18 13.38 3.30", "O -2.01 10.96 3.29", "O 0.51 11.44 3.29", "Al -1.79 9.34 4.19", "Al -0.90 11.90 4.63", "O -2.40 12.57 5.52", "O -0.66 10.29 5.50", "O -2.29 5.14 5.57", "Al 0.92 9.86 6.53", "Al -1.76 9.34 6.78", "O 0.67 11.37 7.70", "O -3.83 5.79 7.66", "O -1.22 6.24 7.75", "Al -0.89 11.98 8.12", "S -4.38 8.60 10.52", "C -5.14 10.05 11.33", "C -4.99 11.33 10.50", "C -5.43 12.58 11.18", "F -6.68 12.51 11.67", "F -5.49 13.65 10.12", "C -4.47 13.17 12.27", "F -4.27 12.17 13.19", "F -3.30 13.47 11.64", "C -4.95 14.42 13.07", "F -6.11 14.10 13.72", "F -5.17 15.45 12.21", "C -3.96 14.93 14.18", "F -4.48 16.06 14.71", "F -3.82 14.01 15.16", "F -2.75 15.22 13.67", "H -6.21 9.86 11.49", "H -4.65 10.13 12.31", "H -5.64 11.24 9.61", "H -3.96 11.47 10.13", "S -4.29 4.00 10.51", "C -3.03 4.83 11.55", "C -3.68 5.71 12.63", "C -2.68 6.05 13.72", "F -1.44 6.33 13.16", "F -2.50 4.96 14.56", "C -3.06 7.28 14.59", "F -3.25 8.34 13.73", "F -4.24 6.99 15.22", "C -2.04 7.75 15.67", "F -0.86 8.08 15.05", "F -1.83 6.73 16.55", "C -2.44 9.01 16.51", "F -1.42 9.27 17.37", "F -2.62 10.09 15.72", "F -3.56 8.78 17.23", "H -2.43 4.02 12.01", "H -2.34 5.43 10.94", "H -4.53 5.20 13.11", "H -4.05 6.64 12.17", "H -1.77 6.13 8.55", "H -1.64 3.19 8.67"]}, "run_times": ["rev-vdW-DF2 relaxation of a molecule in VASP, with the learned potential PET-MAD-S choosing the steps (21 atoms): 427 s on 32 vCPUs (AMD EPYC).", "single points of a molecule in VASP, in rev-vdW-DF2, optB88-vdW, BEEF-vdW (21 atoms): 1,040 s on 32 vCPUs (AMD EPYC).", "single points of a molecule in VASP, in r²SCAN+rVV10 (21 atoms): 209 s on 32 vCPUs (AMD EPYC).", "search over packings with the learned potential PET-MAD-S and D3, 13 runs (78 to 142 atoms): 553 to 1,313 s each on 32 vCPUs (AMD EPYC, Intel Xeon).", "rev-vdW-DF2 relaxation in VASP, with the learned potential PET-MAD-S choosing the steps, 14 runs (60 to 142 atoms): 485 to 1,931 s each on 32 vCPUs (AMD EPYC).", "single points in VASP, in rev-vdW-DF2, optB88-vdW, BEEF-vdW, 5 runs (60 to 142 atoms): 737 to 1,329 s each on 32 vCPUs (AMD EPYC).", "single points in VASP, in r²SCAN+rVV10, 6 runs (40 to 142 atoms): 595 to 2,005 s each on 32 vCPUs (AMD EPYC, Intel Xeon).", "single points in VASP, in rev-vdW-DF2, with spin, 3 runs (61 to 142 atoms): 484 to 1,050 s each on 32 vCPUs (AMD EPYC, Intel Xeon).", "search over packings with the learned potential PET-MAD-S and D3, 6 runs (49 to 61 atoms): 164 to 409 s each on 16 vCPUs (AMD EPYC, Intel Xeon).", "rev-vdW-DF2 relaxation in VASP, with the learned potential PET-MAD-S choosing the steps, 2 runs (40 atoms): 497 to 721 s each on 16 vCPUs (AMD EPYC, Intel Xeon).", "single points in VASP, in rev-vdW-DF2, optB88-vdW, BEEF-vdW (40 atoms): 741 s on 16 vCPUs (AMD EPYC)."]}